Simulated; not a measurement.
{"property": "wetting of a surface by a metal: the energies of its first pseudomorphic layers", "metal": "V", "substrate": "Ir(110)", "series": ["Whole layers on Ir(110), by the metal", "Whole layers of V, by the substrate"], "slab": "The slab was cut from the bulk crystal, and its lowest 3 atoms are held. Its cell has 11 atoms.", "method": "Plane-wave PAW DFT, with a dipole correction, a 18×13 k-mesh shifted off Γ and 0.15 eV of Gaussian smearing, from which the energies are extrapolated to none. r²SCAN+rVV10 (cutoff 570 eV) chose the structures. PBEsol (420 eV), rev-vdW-DF2 (420 eV) and RPBE (420 eV) relaxed those again wherever they give a value, with no wider search. Each of these has its own lattice constant. In the DFT code each final energy had a search for lower electronic states with collinear spins, which doesn't try every magnetic order. There is no spin–orbit, zero-point or thermal term, and no vibrations were calculated. The free atom is in each method's lowest state, which needn't be the real atom's.", "search": "Each layer has one atom in the face's smallest cell. It was relaxed from each deep hollow of the best stack so far. The stacks of two and three were also built whole on the clean slab, with each layer in either of its two deepest places, and relaxed. Each method then relaxed the best again from a shifted start with no symmetry, while the other places may be saddles. The buried layer began as the first, with its atom and the substrate's top one swapped. The face's smallest cell allows nothing with a longer period, such as a slightly denser or looser layer, a dislocation, a ripple, or an alloy or antiferromagnetic order within a layer, any of which could lie lower. The clean face is unreconstructed too, which favours wetting where the real one reconstructs.", "definitions": "A layer's energy is the best stack's with it less the best without it, for each atom, over the unstrained bulk metal. If the first is negative, a whole layer is lower than large islands on this bare surface, so the metal wets it in equilibrium. If it's positive, this pseudomorphic layer alone doesn't wet.", "known_errors": "This method missed our own mark against measurements. In r²SCAN+rVV10 the first layer's sign gave the observed growth in 29 of 35 pairs, and wrongly said 'wets' in 1 and 'does not wet' in 5, while guessing that metals alone are wetted gets 29. Most of the latter misses are cobalt's. Real growth needn't be in equilibrium, and no nitride or carbide was among those pairs. On twelve of their own faces, metals' layers, which should be zero, were within 0.04 eV of it (about 1% of their cohesive energies). The smallest cell can hold a layer that isn't stable. ", "doubts": ["Some of these results are doubtful; see the notes after them."], "layers'_energies_over_the_bulk_metal_eV": {"layer 1": {"r²SCAN+rVV10": -1.4, "PBEsol": -1.11, "rev-vdW-DF2": -1.09, "RPBE": -1.05}, "layer 2": {"r²SCAN+rVV10": 0.38, "PBEsol": 0.35, "rev-vdW-DF2": 0.34, "RPBE": 0.36}, "layer 3": {"r²SCAN+rVV10": -0.27, "PBEsol": -0.24, "rev-vdW-DF2": -0.25, "RPBE": -0.19}}, "agreement_on_the_sign": {"layer 1": "all 4 methods agree", "layer 2": "all 4 methods agree", "layer 3": "all 4 methods agree"}, "first_layer's_change_of_the_surface_energy_J_per_m2": {"r²SCAN+rVV10": -2.16, "PBEsol": -1.71, "rev-vdW-DF2": -1.65, "RPBE": -1.57}, "first_layer's_binding_against_free_atoms_eV": {"r²SCAN+rVV10": 6.31, "PBEsol": 7.08, "rev-vdW-DF2": 6.65, "RPBE": 5.88}, "first_layer_buried_under_the_substrate's_top_layer_over_lying_on_it_eV": {"r²SCAN+rVV10": -0.04, "PBEsol": -0.18, "rev-vdW-DF2": -0.24, "RPBE": -0.24}, "free_atom's_unpaired_electrons": {"r²SCAN+rVV10": 5.0, "PBEsol": 5.0, "rev-vdW-DF2": 5.0, "RPBE": 5.0}, "bulk_metal_cohesive_energy_eV": {"r²SCAN+rVV10": 4.91, "PBEsol": 5.97, "rev-vdW-DF2": 5.56, "RPBE": 4.83}, "in_r²SCAN+rVV10": {"surface_cell_ang": [[2.711, 0.0], [0.0, 3.834]], "bulk_metal": "bcc, with a = 2.975 Å", "principal_strains_of_the_layers_percent": {"against fcc (110) at the same volume per atom": [2.3, 2.3]}, "clean_slab": {"work_function_eV": 4.93}, "with 1 layer": {"neighbours_beneath_from_the_first_layer_up": ["1 Ir at 2.51 Å and 4 Ir at 2.57 Å, and straight above Ir at a depth of 2.51 Å"], "bader_charges_from_the_first_layer_up_e": [1.01], "Hirshfeld_moments_from_the_first_layer_up_muB": [1.61], "top_layer's_d_band_centre_within_-10_to_8_eV_of_the_Fermi_level_eV": 0.31, "work_function_eV": 3.69, "atoms_ang": ["Ir 0.000 0.000 2.000", "Ir 1.356 1.917 3.356", "Ir 0.000 0.000 4.711", "Ir 1.356 1.917 6.075", "Ir 0.000 0.000 7.394", "Ir 1.356 1.917 8.758", "Ir 0.000 0.000 10.116", "Ir 1.356 1.917 11.461", "Ir 0.000 0.000 12.833", "Ir 1.356 1.917 14.201", "Ir 0.000 0.000 15.655", "V 1.356 1.917 16.710"]}, "with 2 layers": {"neighbours_beneath_from_the_first_layer_up": ["4 Ir at 2.63 Å and 1 Ir at 2.64 Å, and straight above Ir at a depth of 2.64 Å", "1 Ir at 2.47 Å and 4 V at 2.67 Å, and straight above Ir at a depth of 2.47 Å"], "bader_charges_from_the_first_layer_up_e": [0.68, 0.32], "Hirshfeld_moments_from_the_first_layer_up_muB": [0.98, -1.6], "top_layer's_d_band_centre_within_-10_to_8_eV_of_the_Fermi_level_eV": 0.65, "work_function_eV": 3.95, "atoms_ang": ["Ir 0.000 0.000 2.000", "Ir 1.356 1.917 3.356", "Ir 0.000 0.000 4.711", "Ir 1.357 1.917 6.077", "Ir 0.002 0.000 7.392", "Ir 1.359 1.917 8.763", "Ir 0.004 0.000 10.114", "Ir 1.360 1.917 11.451", "Ir 0.005 0.000 12.843", "Ir 1.361 1.917 14.202", "Ir 0.006 0.000 15.654", "V 1.364 1.917 16.841", "V 2.720 3.834 18.121"]}, "with 3 layers": {"neighbours_beneath_from_the_first_layer_up": ["2 Ir at 2.52 Å, 1 Ir at 2.63 Å and 2 Ir at 2.76 Å", "2 V at 2.45 Å and 1 Ir at 2.59 Å", "2 V at 2.46 Å, 1 V at 2.56 Å and 2 V at 2.78 Å"], "bader_charges_from_the_first_layer_up_e": [0.79, 0.25, -0.03], "Hirshfeld_moments_from_the_first_layer_up_muB": [-0.27, -0.75, 1.85], "top_layer's_d_band_centre_within_-10_to_8_eV_of_the_Fermi_level_eV": 0.8, "work_function_eV": 3.96, "atoms_ang": ["Ir 0.000 0.000 2.000", "Ir 1.356 1.917 3.356", "Ir 0.000 0.000 4.711", "Ir 1.355 1.917 6.077", "Ir 0.000 0.000 7.391", "Ir 1.355 1.917 8.765", "Ir -0.002 0.000 10.115", "Ir 1.355 1.917 11.454", "Ir 0.001 0.000 12.842", "Ir 1.360 1.917 14.195", "Ir -0.040 0.000 15.628", "V 1.549 1.917 16.817", "V 3.441 3.834 18.103", "V 5.102 5.751 19.238"]}, "with the buried layer": {"top_atoms_ang": ["Ir 0.000 0.000 12.854", "Ir 1.356 1.917 14.191", "V 0.000 0.000 15.554", "Ir 1.356 1.917 16.754"]}}, "notes_on_the_results": {"doubts": ["The program questioned the state or energy of the free atom in PBEsol (fractionally_occupied_shell) and the free atom in rev-vdW-DF2 (fractionally_occupied_shell)."]}, "run_times": ["r²SCAN+rVV10 relaxation of a bulk metal in the DFT code, 2 runs (1 atoms): 12 to 23 s each on 8 vCPUs (AMD EPYC).", "r²SCAN+rVV10 relaxation of a clean slab (11 atoms): 221 s on 16 vCPUs (AMD EPYC).", "r²SCAN+rVV10 relaxation of whole layers, with the search for lower states, in the DFT code, 16 runs (12 to 14 atoms): 862 to 5,103 s each on 8 vCPUs (AMD EPYC, AMD EPYC 9755, Intel Xeon).", "r²SCAN+rVV10 relaxation of whole layers from a shifted start, with no symmetry, in the DFT code, 4 runs (12 to 14 atoms): 450 to 1,075 s each on 8 vCPUs (AMD EPYC, Intel Xeon).", "PBEsol relaxation of a bulk metal in the DFT code, 2 runs (1 atoms): 8 to 11 s each on 8 vCPUs (AMD EPYC).", "PBEsol relaxation of a clean slab (11 atoms): 13 s on 16 vCPUs (AMD EPYC).", "PBEsol relaxation of whole layers, with the search for lower states, in the DFT code, 4 runs (12 to 14 atoms): 114 to 473 s each on 8 vCPUs (AMD EPYC).", "PBEsol relaxation of whole layers from a shifted start, with no symmetry, in the DFT code, 4 runs (12 to 14 atoms): 90 to 308 s each on 8 vCPUs (AMD EPYC).", "rev-vdW-DF2 relaxation of a bulk metal in the DFT code, 2 runs (1 atoms): 7 to 11 s each on 8 vCPUs (AMD EPYC).", "rev-vdW-DF2 relaxation of a clean slab (11 atoms): 15 s on 16 vCPUs (AMD EPYC).", "rev-vdW-DF2 relaxation of whole layers, with the search for lower states, in the DFT code, 4 runs (12 to 14 atoms): 108 to 427 s each on 8 vCPUs (AMD EPYC).", "rev-vdW-DF2 relaxation of whole layers from a shifted start, with no symmetry, in the DFT code, 4 runs (12 to 14 atoms): 104 to 376 s each on 8 vCPUs (AMD EPYC).", "RPBE relaxation of a bulk metal in the DFT code, 2 runs (1 atoms): 9 to 10 s each on 8 vCPUs (AMD EPYC).", "RPBE relaxation of a clean slab (11 atoms): 15 s on 16 vCPUs (AMD EPYC).", "RPBE relaxation of whole layers, with the search for lower states, in the DFT code, 4 runs (12 to 14 atoms): 154 to 408 s each on 8 vCPUs (AMD EPYC).", "RPBE relaxation of whole layers from a shifted start, with no symmetry, in the DFT code, 4 runs (12 to 14 atoms): 98 to 353 s each on 8 vCPUs (AMD EPYC).", "r²SCAN+rVV10 single point of a clean slab, with the search for lower states, in the DFT code (11 atoms): 200 s on 16 vCPUs (AMD EPYC).", "r²SCAN+rVV10 states of a free atom in the DFT code (1 atoms): 83 s on 8 vCPUs (AMD EPYC).", "PBEsol single point of a clean slab, with the search for lower states, in the DFT code (11 atoms): 48 s on 16 vCPUs (AMD EPYC).", "PBEsol states of a free atom in the DFT code (1 atoms): 22 s on 8 vCPUs (AMD EPYC).", "rev-vdW-DF2 single point of a clean slab, with the search for lower states, in the DFT code (11 atoms): 61 s on 16 vCPUs (AMD EPYC).", "rev-vdW-DF2 states of a free atom in the DFT code (1 atoms): 48 s on 8 vCPUs (AMD EPYC).", "RPBE single point of a clean slab, with the search for lower states, in the DFT code (11 atoms): 53 s on 16 vCPUs (AMD EPYC).", "RPBE states of a free atom in the DFT code (1 atoms): 31 s on 8 vCPUs (AMD EPYC)."]}